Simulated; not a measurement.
{"formula": "Ba2PoF8", "space_group": "Imm2", "property": "band gap", "method": {"name": "HSE06, without phonons or spin–orbit coupling, but for the values that name the coupling", "program": "dft", "known_error": "We have no test against measurement on compounds of Po or At, and in our tests on 56 of Tl, Pb or Bi, HSE06 without spin–orbit coupling missed the measured gap by 0.5 eV on average, and was usually too wide."}, "notes": ["HSE06's band edges were sought on its k-mesh, at points where the ground state's bands lie at or near their edges, and where its own levels pointed to a narrower gap. So a place that symmetry doesn't fix is usually taken from those bands, and is only rough.", "The change that spin–orbit coupling makes to the gap is from HSE06 made self-consistent with it.", "In our tests on 16 gaps under 4 eV, HSE06 with the coupling was 0.2 eV narrower than measured on average, and it can be 1 eV narrower in an ionic crystal.", "Coordinates of k are in the reciprocal axes of the conventional cell.", "The remaining notes are on the crystal's structure and ground state.", "Nearly all the compounds of Po from which the hull is built are copies of like elements' compounds, so a missing competing phase is likelier than usual."], "values": {"band_gap_eV": 6.38, "gap_type": "indirect", "valence_top_at": "near k = (0.33, 1, 0)", "conduction_bottom_at": "near k = (0, 0.96, 0.43)", "least_direct_gap_eV": 6.61, "least_direct_gap_at": "near k = (0, 1, 0.34)", "band_gap_with_spin_orbit_eV": 5.19, "least_direct_gap_with_spin_orbit_eV": 5.24}, "structure": {"cell": {"a": 5.985, "b": 12.101, "c": 4.611}, "sites": [["Ba", "4d", 0, 0.316, 0], ["Po", "2a", 0, 0, 0.1851], ["F", "4c", 0.2652, 0, 0.4885], ["F", "4d", 0, 0.165, 0.4391], ["F", "8e", 0.2487, 0.1259, 0.993]], "relaxed_in": "r²SCAN", "starting_structure": "a guess, made by putting other elements into another crystal's structure, with its cell estimated from like compounds, by learned potentials and a fit to DFT's volumes"}, "ground_state": {"method": "r²SCAN", "program": "dft", "energy_above_hull_meV_per_atom": 5, "band_gap_eV": 5.37, "band_gap_with_spin_orbit_eV": 4.27, "magnetic_order": "none"}, "notes_on_the_results": {"notes": ["The remaining notes are on the crystal's structure and ground state.", "The crystal's relaxation began in space group Cm with 11 atoms in the primitive cell, and ended within 0.03 Å of the higher symmetry of space group Imm2."]}, "run_times": {"this_property": ["HSE06 single point with band energies, 2 runs (11 atoms, 32 k-points): 17 s (bands at 4 k-points) and 22 s (bands at 6 k-points) on 16 vCPUs (Intel Xeon).", "HSE06+SOC single point with band energies (11 atoms, 32 k-points, bands at 4 k-points): 3.1 min on 16 vCPUs (Intel Xeon).", "Together these used 60 vCPU-minutes."]}}